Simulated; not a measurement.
{"material": "P-62m Pd₂Si(0001) on P-3m1 MgO₂H₂(0001)", "family": "metals on semiconductors and insulators", "design": {"substrate": "MgO2H2", "film": "Pd2Si", "fit": 1}, "method": "One abrupt interface between two stoichiometric slabs in vacuum, at 0 K, with the film strained to the substrate. Indices are on the axes of each space group's standard setting. Each crystal was relaxed beforehand in r²SCAN+rVV10 in VASP. The learned potential PET-MAD ranked its faces and endings, and with D3 chose the arrangement, and but for magnetic metals and some other magnets set the film's thinning and inner displacements and each slab's far face, which DFT holds as they are. r²SCAN+rVV10 in our DFT code (PAW, 480 eV, dipole correction) relaxed up to 6 Å on each side of the interface, and the same atoms of each slab alone, for up to three pairs of endings. The values are those of the pair with the highest work of separation less the cost of its two cuts, which is the potential's less what the bare slabs gain in DFT. Band edges are those of the unstrained bulk crystals in HSE06, plus any spin–orbit shift from r²SCAN in VASP, lined up by the atoms' potentials in each slab's middle, and followed to the interface along any field there.", "check_against_measurements": {"summary": "The barriers were compared with published measurements on 249 pairs, whatever face was measured and with a pair's two barriers related by its measured gap, and were 0.45 eV off for electrons and 0.53 for holes (root mean square), with the largest misses on wide gaps. Their differences between two substrates under one metal beat predicting none, though for electrons only narrowly without the gaps of over 5 eV, but those between two metals on one substrate didn't: they were 0.44 eV off against 0.38, though 70% of those measured at 0.2 eV or more had the right sign. The works were compared with those of 62 pairs, mostly from liquid drops on ceramics or glass and then raised by 28% (the median by which the solid metals' calculated surface energies exceed their liquids' measured surface tensions), and were 0.76 J/m² too high on average, most of all on nitrides, SiC and diamond, and their differences were worse than predicting none (1.04 against 0.54 J/m²). The dipole is unchecked. Where two metals' barriers were calculated to differ by 0.65 eV or more, the measured difference was typically a third of that, so a ranking of metals is the calculation's, and may not hold in real contacts. The 25 electron barriers that were calculated at 0.6 eV or less, with 1.5 eV or more for holes, were 0.5 eV too low on average. About a fifth of the library was added after this comparison: most of its magnets, ordered alloys and semimetals, every crystal of over 24 atoms, and those with Pr, Nd or a noble gas. Eleven electron barriers with those metals, seven of them Cr's, were then 0.77 eV off, or 0.43 without Cr on BN, which was 2.2 eV too low. Three more were stopped unfinished.", "properties": {"electron barrier": {"bar": "missed, with an error in a change of substrate of 0.63 eV, against a bar of 0.40 and 1.31 for predicting no change", "least_change_taken_as_resolved": "0.65 eV"}, "hole barrier": {"bar": "missed, with an error in a change of substrate of 0.80 eV, against a bar of 0.40 and 1.71 for predicting no change", "least_change_taken_as_resolved": "0.8 eV"}}, "failed": {"a barrier's change between two metals on one substrate": "an error of 0.44 eV, against a bar of 0.40 and 0.38 for predicting no change", "work of separation": "an error in a change of 1.04 J/m², against a bar of 0.45 and 0.54 for predicting no change"}}, "known_limit": "Against measurements of liquid metals on crystals with a gap, this method's works of separation did worse than predicting no change. They are those of ideal, clean faces, and can be many times the measured ones, above all on diamond, SiC and nitrides.", "warnings": ["Nothing tests how far the two crystals would react in time, or whether this interface could be grown. Other faces, endings or oxygen contents can give very different values."], "substrate": {"formula": "MgO2H2", "space_group": "P-3m1", "lattice_lengths_A": [3.12, 3.12, 4.574], "face": "(0001)", "cells_in_the_ending": 1, "outer_planes_before_relaxing": "H, O at 1.0 Å, Mg at 2.0 Å", "on_the_relaxed_bare_face": "each element's outermost atom lies at a depth of 0.0 Å for H, 1.0 Å for O and 2.0 Å for Mg", "hse06_gap_eV": 6.54, "r2scan_rvv10_gap_without_spin_orbit_coupling_eV": 5.34, "spin_orbit_coupling_included": false, "bare_ionisation_energy_eV": 5.52, "bare_electron_affinity_eV": -1.03}, "film": {"formula": "Pd2Si", "space_group": "P-62m", "lattice_lengths_A": [6.466, 6.466, 3.492], "face": "(0001)", "cells_in_the_ending": 1, "outer_planes_before_relaxing": "Pd₃Si₂, Pd₃Si at 1.7 Å", "on_the_relaxed_bare_face": "each element's outermost atom lies at a depth of 0.0 Å for Pd and 0.2 Å for Si", "note": "The lattice lengths are the unstrained crystal's, and the bare levels the strained film's.", "bare_work_function_eV": 4.67}, "fit": "1 cell of Pd₂Si(0001) on 4 of MgO₂H₂(0001), with [11-20] along [11-20], in 33.7 Å² and 116 atoms; the film is strained by −3.5% and −3.5% in the plane and +5.9% along its normal", "values": {"electron_barrier_eV": 4.4, "hole_barrier_eV": 2.14, "work_of_separation_J_per_m2": 0.47, "shortest_distance_across_A": 2.56, "interface_dipole_eV": 1.3}, "standard_errors": {"electron_barrier_eV": 0.06, "hole_barrier_eV": 0.06, "interface_dipole_eV": 0.04, "shortest_distance_across_A": 0.02}, "definitions": {"electron_barrier_eV": "The substrate's conduction edge less the Fermi level.", "hole_barrier_eV": "The Fermi level less the substrate's valence edge.", "work_of_separation_J_per_m2": "The energy to part the interface into two relaxed slabs, with the film still strained.", "shortest_distance_across_A": "The shortest distance between an atom of the substrate and one of the film.", "interface_dipole_eV": "How far joining raises the film's levels against the substrate's, from where a common vacuum level puts them.", "standard_errors": "Rough allowances for tied endings, a field in a slab, charge in r²SCAN's bands or a semimetal's gap on the k-mesh. They aren't statistical, and leave out the method's own error."}, "search": ["the learned potential PET-MAD, with D3's dispersion, relaxed 32 placings of 2 pairs of endings, and has a work of separation of 0.71 J/m² for this one", "MgO₂H₂ ends, before relaxing and in one cell of its face, in H, O at 1.0 Å, Mg at 2.0 Å", "Pd₂Si ends, before relaxing and in one cell of its face, in Pd₃Si₂, Pd₃Si at 1.7 Å"], "other_endings": ["in the same DFT with Pd₂Si ending in Pd₃Si, Pd₃Si₂ at 1.7 Å, which ranks 0.00 J/m² behind: electron barrier 4.52 eV, hole barrier 2.02 eV, dipole +1.22 eV and work of separation 0.47 J/m², with a bare work function of 4.72 eV for Pd₂Si and Pd–H nearest across (its joined cell's furthest atom, of Si, moved 0.44 Å)", "another pair of endings ties with the first, in this ranking or in the potential's alone, so its values could have come first"], "bonding": "shortest distance across 2.56 Å (Pd–H, the film's atom first); contacts within 1.17 times their covalent radii and 0.7 Å of both atoms' shortest: none", "structure": {"cell_A": [[6.239, 0.0, 0.0], [-3.12, 5.404, 0.0], [0.0, 0.0, 46.08]], "symbols": "H O Mg O H H O Mg O H H O Mg O H H O Mg O H H O Mg O H H O Mg O H H O Mg O H H O Mg O H H O Mg O H H O Mg O H H O Mg O H H O Mg O H H O Mg O H H O Mg O H H O Mg O H H O Mg O H Pd Pd Pd Si Pd Pd Pd Si Si Pd Pd Pd Si Pd Pd Pd Si Si Pd Pd Pd Si Pd Pd Pd Si Si Pd Pd Pd Si Pd Pd Pd Si Si", "substrate_atoms": 80, "positions_from_the_learned_potential_A": [[1.57, 0.89, 6.71], [1.56, 0.9, 7.67], [-3.12, 5.4, 8.69], [0.01, 1.8, 9.74], [0.0, 1.8, 10.7], [1.56, 0.9, 11.32], [1.56, 0.9, 12.28], [0.0, 0.0, 13.32], [0.0, 1.8, 14.36], [0.0, 1.8, 15.32], [1.56, 0.9, 15.89], [1.56, 0.9, 16.86], [0.0, 0.0, 17.89], [0.0, 1.8, 18.93], [-0.02, 1.8, 19.89], [1.55, 0.93, 20.51], [1.56, 0.9, 21.47], [-3.11, 5.4, 22.54], [-0.0, 1.8, 23.53], [-0.13, 1.79, 24.49], [0.01, 3.59, 6.71], [0.0, 3.6, 7.67], [-1.56, 2.7, 8.69], [-1.55, 4.5, 9.74], [-1.56, 4.5, 10.7], [0.0, 3.6, 11.32], [0.0, 3.6, 12.28], [-1.56, 2.7, 13.32], [-1.56, 4.5, 14.36], [-1.56, 4.5, 15.32], [0.0, 3.6, 15.89], [0.0, 3.6, 16.86], [-1.56, 2.7, 17.89], [-1.56, 4.5, 18.93], [-1.55, 4.52, 19.89], [-0.0, 3.6, 20.51], [0.01, 3.6, 21.47], [-1.55, 2.71, 22.54], [-1.55, 4.51, 23.54], [-1.49, 4.62, 24.49], [4.69, 0.89, 6.71], [4.68, 0.9, 7.67], [0.0, 5.4, 8.69], [3.13, 1.8, 9.74], [3.12, 1.8, 10.7], [4.68, 0.9, 11.32], [4.68, 0.9, 12.28], [3.12, 0.0, 13.32], [3.12, 1.8, 14.36], [3.12, 1.8, 15.32], [4.68, 0.9, 15.89], [4.68, 0.9, 16.86], [3.12, 0.0, 17.89], [3.12, 1.8, 18.93], [3.12, 1.8, 19.89], [4.67, 0.88, 20.51], [4.69, 0.9, 21.47], [0.01, 5.4, 22.54], [3.13, 1.8, 23.52], [3.12, 1.8, 24.49], [3.13, 3.59, 6.71], [3.12, 3.6, 7.67], [1.56, 2.7, 8.69], [1.57, 4.5, 9.74], [1.56, 4.5, 10.7], [3.12, 3.6, 11.32], [3.12, 3.6, 12.28], [1.56, 2.7, 13.32], [1.56, 4.5, 14.36], [1.56, 4.5, 15.32], [3.12, 3.6, 15.89], [3.12, 3.6, 16.86], [1.56, 2.7, 17.89], [1.56, 4.5, 18.93], [1.57, 4.49, 19.89], [3.14, 3.61, 20.51], [3.13, 3.6, 21.47], [1.56, 2.7, 22.54], [1.57, 4.5, 23.54], [1.64, 4.38, 24.49], [-0.67, 1.78, 39.24], [-1.19, 5.1, 39.24], [1.94, 3.89, 39.24], [3.14, 1.79, 39.37], [1.51, 1.79, 37.47], [3.97, 3.2, 37.47], [3.96, 0.37, 37.47], [-3.09, 5.39, 37.66], [0.02, 3.59, 37.69], [-0.6, 1.79, 35.64], [-1.23, 5.03, 35.64], [1.9, 3.95, 35.64], [3.15, 1.79, 35.65], [1.52, 1.79, 33.83], [3.96, 3.19, 33.83], [3.96, 0.38, 33.83], [-3.09, 5.39, 33.83], [0.03, 3.59, 33.83], [-0.61, 1.78, 31.98], [-1.23, 5.04, 31.98], [1.91, 3.94, 31.98], [3.14, 1.79, 31.98], [1.52, 1.79, 30.13], [3.95, 3.19, 30.13], [3.96, 0.38, 30.13], [-3.09, 5.39, 30.21], [0.02, 3.59, 30.23], [-0.63, 1.81, 28.3], [-1.2, 5.05, 28.31], [1.9, 3.91, 28.3], [3.14, 1.79, 28.23], [1.49, 1.78, 26.44], [3.96, 3.22, 26.44], [3.97, 0.36, 26.44], [-3.1, 5.39, 26.76], [0.02, 3.59, 26.7]], "relaxed_positions_A": [[1.57, 0.89, 6.71], [1.56, 0.9, 7.67], [-3.12, 5.4, 8.69], [0.01, 1.8, 9.74], [0.0, 1.8, 10.7], [1.56, 0.9, 11.32], [1.56, 0.9, 12.28], [0.0, 0.0, 13.32], [0.0, 1.8, 14.36], [0.0, 1.8, 15.32], [1.56, 0.9, 15.89], [1.56, 0.9, 16.86], [0.0, 0.0, 17.89], [0.0, 1.8, 18.93], [-0.02, 1.8, 19.89], [1.55, 0.92, 20.5], [1.56, 0.9, 21.46], [-3.12, 5.4, 22.51], [0.0, 1.8, 23.53], [-0.14, 1.8, 24.48], [0.01, 3.59, 6.71], [0.0, 3.6, 7.67], [-1.56, 2.7, 8.69], [-1.55, 4.5, 9.74], [-1.56, 4.5, 10.7], [0.0, 3.6, 11.32], [0.0, 3.6, 12.28], [-1.56, 2.7, 13.32], [-1.56, 4.5, 14.36], [-1.56, 4.5, 15.32], [0.0, 3.6, 15.89], [0.0, 3.6, 16.86], [-1.56, 2.7, 17.89], [-1.56, 4.5, 18.93], [-1.55, 4.52, 19.89], [0.0, 3.6, 20.5], [0.0, 3.6, 21.46], [-1.55, 2.7, 22.5], [-1.56, 4.5, 23.53], [-1.48, 4.64, 24.48], [4.69, 0.89, 6.71], [4.68, 0.9, 7.67], [0.0, 5.4, 8.69], [3.13, 1.8, 9.74], [3.12, 1.8, 10.7], [4.68, 0.9, 11.32], [4.68, 0.9, 12.28], [3.12, 0.0, 13.32], [3.12, 1.8, 14.36], [3.12, 1.8, 15.32], [4.68, 0.9, 15.89], [4.68, 0.9, 16.86], [3.12, 0.0, 17.89], [3.12, 1.8, 18.93], [3.12, 1.8, 19.89], [4.67, 0.88, 20.5], [4.68, 0.9, 21.46], [0.01, 5.4, 22.5], [3.12, 1.8, 23.53], [3.13, 1.8, 24.49], [3.13, 3.59, 6.71], [3.12, 3.6, 7.67], [1.56, 2.7, 8.69], [1.57, 4.5, 9.74], [1.56, 4.5, 10.7], [3.12, 3.6, 11.32], [3.12, 3.6, 12.28], [1.56, 2.7, 13.32], [1.56, 4.5, 14.36], [1.56, 4.5, 15.32], [3.12, 3.6, 15.89], [3.12, 3.6, 16.86], [1.56, 2.7, 17.89], [1.56, 4.5, 18.93], [1.57, 4.49, 19.89], [3.14, 3.6, 20.5], [3.13, 3.6, 21.46], [1.56, 2.7, 22.5], [1.57, 4.5, 23.53], [1.65, 4.37, 24.48], [-0.68, 1.78, 39.27], [-1.2, 5.1, 39.27], [1.94, 3.89, 39.27], [3.14, 1.79, 39.4], [1.51, 1.79, 37.5], [3.96, 3.2, 37.5], [3.96, 0.37, 37.5], [-3.1, 5.39, 37.69], [0.02, 3.59, 37.72], [-0.6, 1.79, 35.68], [-1.23, 5.04, 35.67], [1.89, 3.95, 35.68], [3.14, 1.79, 35.68], [1.52, 1.79, 33.86], [3.95, 3.2, 33.86], [3.95, 0.38, 33.86], [-3.1, 5.39, 33.86], [0.02, 3.59, 33.86], [-0.61, 1.78, 32.01], [-1.23, 5.04, 32.01], [1.9, 3.95, 32.01], [3.14, 1.79, 32.01], [1.52, 1.79, 30.15], [3.95, 3.2, 30.15], [3.95, 0.38, 30.16], [-3.1, 5.39, 30.27], [0.02, 3.59, 30.28], [-0.63, 1.8, 28.33], [-1.2, 5.05, 28.33], [1.89, 3.92, 28.33], [3.14, 1.79, 28.27], [1.48, 1.79, 26.47], [3.97, 3.23, 26.48], [3.98, 0.35, 26.47], [-3.1, 5.39, 26.81], [0.02, 3.59, 26.77]], "largest_force_eV_per_A": 0.036}, "run_times": ["structure search with the learned potential PET-MAD and D3 (116 atoms): 239 s on 16 vCPUs (Intel Xeon).", "r²SCAN+rVV10 potentials and edges of a bulk crystal in our DFT code (5 atoms): 3 s on 16 vCPUs (AMD EPYC).", "HSE06 band edges of a bulk crystal in our DFT code (5 atoms): 7 s on 16 vCPUs (AMD EPYC).", "r²SCAN+rVV10 relaxation of a slab in our DFT code, 5 runs (36 to 116 atoms): 77 to 290 s each on 16 vCPUs (AMD EPYC, Intel Xeon).", "r²SCAN+rVV10 single point of a slab in our DFT code, 5 runs (36 to 116 atoms): 38 to 180 s each on 16 vCPUs (AMD EPYC, Intel Xeon)."]}